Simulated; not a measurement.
{"property": "local vibrational modes of a defect", "host": "wurtzite GaN", "formula": "GaN", "defect": "an interstitial N paired with an interstitial N", "symbol": "N_i–N_i", "charge": "+1", "space_group_of_the_host": "P6_3mc", "series": ["Local modes of an interstitial N paired with another defect, in wurtzite GaN", "Local modes of N_i–N_i in wurtzite GaN, by charge", "Local modes of N_i–N_i(+1) across hosts"], "method": "Every value is calculated by DFT, and not measured, in the plane-wave PAW program VASP 6.6.1, and is in the meta-GGA r²SCAN unless it's under another method's name. The cell has 72 sites, on the lattice of r²SCAN in our DFT code, with one mean-value k-point, a cutoff of 500 eV and the PAW files Ga_d_GW and N_GW_new. Its charge has a uniform background, and its forces no correction for that. Each run began with a rough one in PBEsol, from neutral atoms, whose mismatch in charge can set off a BRMIX warning there. The form and spin that it starts from were the lowest at this charge in HSE06, in a search of many sites, shapes and spins in our DFT code, on an earlier build, in which this charge is stable for some Fermi levels. That leaves out states whose carrier spreads into the host's bands. Such a search misses a lower form in about 4% of cases. r²SCAN relaxed that start, and moved each light atom (N#2 and N#1) by ±0.02 Å along three axes. The other force constants began as the perfect supercell's in r²SCAN, with guessed springs for new bonds. Those that a local mode needs were then calculated, by further moves along it, until at least 95% of it lay along calculated moves. That analysis is by our own code. To compare methods, the screened hybrid HSE06 and the GGAs PBEsol and RPBE were each set to relax the defect in that cell, and to move it there along the highest of those modes, up to three (only the highest of a degenerate set), allowing for a small change in their shape. All keep that one lattice. Each method's own would change its values. There is no dispersion term, spin–orbit coupling, temperature or zero-point expansion of the lattice.", "lab_check": "For modes of heavier atoms, r²SCAN passed a check against 45 measured lines in semiconductors, with none in an oxide. It found no mode for one. Its harmonic values of the rest were 2.0% off on average and 9% at worst, and its changes between defects in one host were 8% off, with the right sign in 269 of the 270 that were over 3%. HSE06 was about 2% off, and PBEsol and RPBE 3 to 4% too low. Over both H and heavier atoms, 45 isotope shifts were 4.6% off. Most of the measured lines were read in abstracts, reviews and tables, and no mode in a gap of the host's bands was among them.", "known_error": "In 95 defects in oxides, nitrides and other crystals with wide gaps, a cell of about twice this size changed local modes by 0.5% on average and 2.6% at most, but for one that relaxed otherwise. A 2×2×2 k-mesh changed those of about 120 defects by 0.2% on average and 3% at most. Harder PAW files at 950 eV changed 115 defects' modes by 0.5% on average and 7% at most. Moving every atom changed three defects' by at most 0.2%. A mode near a band's edge can count as local in one cell and not in another, and one can be missed if it's weakly localised, above all in a gap, or if it lies mostly on a displaced neighbour. Under 1,000 cm⁻¹ HSE06's values, which come from its forces, are now and then rough. ", "definitions": "A local mode here lies outside the perfect crystal's phonon bands (over 1% above their top, or in a gap and 2.5% clear of them), and has at least 30% of its kinetic energy on the light atoms and their neighbours. The defect's other atoms may have modes of their own, which are given apart, and only where they were calculated and lie over 2% above the bands. The point group is that of the atoms within about 3 Å of the defect, to 0.05 Å. Modes that it makes degenerate are given as one, at their mean, since the cell's shape and its k-points can split them, and can lower the point group too. Wavenumbers are harmonic unless they're called anharmonic, and are for each element's commonest isotope. Whether a mode shows in infrared absorption or Raman scattering isn't calculated. A light atom's force constants and own wavenumbers are with every other atom held, along its three principal axes, and aren't lines of a spectrum. Its quartiles are those of the wavenumbers among which its kinetic energy along that axis is shared once all atoms move. Inside the host's bands these are rough, since they rest mostly on the perfect crystal's force constants, and are no sharp lines. A small v is a vacancy.", "structure_in_r²SCAN": {"shape": "One N lies between the sites, with 2 N at 1.35 to 1.40 Å and 1 Ga at 1.88 Å. One N lies between the sites, with 2 N at 1.35 to 1.40 Å and 1 Ga at 1.86 Å. Those two atoms are 1.35 Å apart. Of the host's other atoms, these have drawn apart: Ga–N from 1.95 to 3.00 Å and Ga–N from 1.95 to 2.91 Å.", "point_group": "C1", "atoms_Å": {"N#1": "0.000 0.000 0.000", "N#2": "-0.087 -0.418 -1.286", "N#3": "1.059 -0.778 -2.002", "N#4": "-1.245 0.556 0.326", "Ga#5": "-1.548 0.669 -1.653", "Ga#6": "1.149 -0.822 1.238", "N#7": "-0.803 0.285 -4.627", "Ga#8": "-0.871 2.262 1.173", "Ga#9": "-2.528 -0.630 1.176"}, "largest_force_left_eV/Å": 0.006}, "electrons_in_r²SCAN": {"net_spin_μB": 1, "moments_in_the_atoms'_spheres_μB": {"N#1": 0.31, "N#2": 0.28}, "least_gap_within_one_spin_at_the_k_point_eV": 1.95, "energies_of_other_net_spins_above_it_unrelaxed_eV": {"3 μB": 3.47}}, "top_of_the_host's_phonon_bands_in_r²SCAN": "742 cm⁻¹, from the force constants of a perfect cell of 156 sites. Those lack the long-range field of the longest longitudinal optical waves, which may lie higher, or in a gap. Without that field a gap among the optical bands can also close, and a mode in it then isn't listed.", "local_modes": [{"r²SCAN_wavenumber_cm⁻¹": 1256, "degeneracy": 1, "lies": "69% above the host's phonon bands", "motion": "It's shared by N#1 and N#2.", "shares_of_its_kinetic_energy": {"N#1": 0.54, "N#2": 0.38, "N#4": 0.04, "N#3": 0.04}, "moves_for_a_longest_of_1": {"N#1": "0.71 -0.11 0.69", "N#2": "-0.67 0.06 -0.50", "N#3": "0.25 -0.01 0.03", "N#4": "-0.25 0.07 -0.08"}, "changes_of_bonds_with_those_moves": {"N#1–N#2": 1.17, "N#2–N#3": 0.5, "N#2–Ga#5": -0.68, "N#1–N#4": 0.75, "N#1–Ga#6": -0.98}, "direction_of_N#1's_move": "46° from the c axis", "isotopes_in_r²SCAN": [{"change": "¹⁵N in place of ¹⁴N at N#2 and N#1", "wavenumber_cm⁻¹": 1217, "shift_cm⁻¹": -38.7}], "by_method_cm⁻¹": {"r²SCAN": 1256, "HSE06": 1317, "PBEsol": 1225, "RPBE": 1214}, "methods'_range_as_%_of_their_mean": 8.2}, {"r²SCAN_wavenumber_cm⁻¹": 1192, "degeneracy": 1, "lies": "61% above the host's phonon bands", "motion": "It's shared by N#1 and N#2.", "shares_of_its_kinetic_energy": {"N#2": 0.66, "N#3": 0.18, "N#1": 0.14}, "moves_for_a_longest_of_1": {"N#1": "0.08 -0.15 -0.44", "N#2": "-0.61 0.43 0.66", "N#3": "0.45 -0.12 -0.25", "N#4": "-0.05 -0.04 -0.07"}, "changes_of_bonds_with_those_moves": {"N#1–N#2": -1.18, "N#2–N#3": 1.47, "N#2–Ga#5": -0.64, "N#1–N#4": 0.24, "N#1–Ga#6": 0.18}, "direction_of_N#2's_move": "49° from the c axis", "isotopes_in_r²SCAN": [{"change": "¹⁵N in place of ¹⁴N at N#2 and N#1", "wavenumber_cm⁻¹": 1160, "shift_cm⁻¹": -32.3}, {"change": "¹⁵N in place of ¹⁴N at N#3", "wavenumber_cm⁻¹": 1185, "shift_cm⁻¹": -7.0}], "by_method_cm⁻¹": {"r²SCAN": 1192, "HSE06": 1272, "PBEsol": 1202, "RPBE": 1173}, "methods'_range_as_%_of_their_mean": 8.2}, {"r²SCAN_wavenumber_cm⁻¹": 1083, "degeneracy": 1, "lies": "46% above the host's phonon bands", "motion": "It's shared by N#1 and N#2.", "shares_of_its_kinetic_energy": {"N#1": 0.46, "N#4": 0.38, "N#2": 0.12, "N#3": 0.03}, "moves_for_a_longest_of_1": {"N#1": "0.74 -0.51 -0.44", "N#2": "0.44 -0.11 0.22", "N#3": "-0.24 0.06 0.11", "N#4": "-0.75 0.37 0.35"}, "changes_of_bonds_with_those_moves": {"N#1–N#2": -0.73, "N#2–N#3": -0.55, "N#2–Ga#5": 0.48, "N#1–N#4": 1.86, "N#1–Ga#6": -0.4}, "direction_of_N#1's_move": "64° from the c axis", "isotopes_in_r²SCAN": [{"change": "¹⁵N in place of ¹⁴N at N#2 and N#1", "wavenumber_cm⁻¹": 1062, "shift_cm⁻¹": -20.8}, {"change": "¹⁵N in place of ¹⁴N at N#4", "wavenumber_cm⁻¹": 1069, "shift_cm⁻¹": -13.5}], "by_method_cm⁻¹": {"r²SCAN": 1083, "HSE06": 1143, "PBEsol": 1095, "RPBE": 1075}, "methods'_range_as_%_of_their_mean": 6.3}, {"r²SCAN_wavenumber_cm⁻¹": 784, "degeneracy": 1, "lies": "6% above the host's phonon bands, but so near them that the longest longitudinal optical waves, which the cell lacks, may reach it", "shares_of_its_kinetic_energy": {"N#4": 0.53, "N#3": 0.17, "N#1": 0.11, "N#2": 0.07}, "moves_for_a_longest_of_1": {"N#1": "-0.38 0.25 -0.09", "N#2": "-0.10 -0.08 -0.36", "N#3": "0.47 -0.15 -0.27", "N#4": "-0.23 0.42 0.88", "Ga#8": "-0.01 -0.05 -0.03"}, "changes_of_bonds_with_those_moves": {"N#1–N#2": 0.34, "N#2–N#3": 0.45, "N#2–Ga#5": -0.12, "N#1–N#4": 0.16, "N#1–Ga#6": 0.44}, "isotopes_in_r²SCAN": [{"change": "¹⁵N in place of ¹⁴N at N#2 and N#1", "wavenumber_cm⁻¹": 779, "shift_cm⁻¹": -4.9}, {"change": "¹⁵N in place of ¹⁴N at N#4", "wavenumber_cm⁻¹": 770, "shift_cm⁻¹": -13.8}]}, {"r²SCAN_wavenumber_cm⁻¹": 504, "degeneracy": 1, "lies": "in the gap between the host's phonon bands, from 342 to 538 cm⁻¹", "shares_of_its_kinetic_energy": {"N#4": 0.58, "N#1": 0.08, "N#7": 0.06, "Ga#5": 0.04, "Ga#6": 0.04, "N#3": 0.03, "N#2": 0.03}, "moves_for_a_longest_of_1": {"N#1": "-0.24 0.23 -0.14", "N#2": "0.09 -0.09 -0.18", "N#3": "0.22 -0.05 -0.09", "N#4": "-0.59 0.33 -0.74", "Ga#5": "0.04 -0.02 0.12", "Ga#6": "0.09 -0.05 0.05", "N#7": "0.02 -0.01 -0.32", "Ga#8": "0.03 0.00 0.05", "Ga#9": "0.02 -0.03 0.05"}, "changes_of_bonds_with_those_moves": {"N#1–N#2": 0.12, "N#1–N#4": 0.21, "N#1–Ga#6": 0.45}, "isotopes_in_r²SCAN": [{"change": "¹⁵N in place of ¹⁴N at N#2 and N#1", "wavenumber_cm⁻¹": 502, "shift_cm⁻¹": -1.9}, {"change": "¹⁵N in place of ¹⁴N at N#4", "wavenumber_cm⁻¹": 494, "shift_cm⁻¹": -10.5}]}, {"r²SCAN_wavenumber_cm⁻¹": 372, "degeneracy": 1, "lies": "in the gap between the host's phonon bands, from 342 to 538 cm⁻¹", "shares_of_its_kinetic_energy": {"N#2": 0.24, "N#1": 0.17, "Ga#5": 0.16, "Ga#6": 0.11, "Ga#9": 0.03}, "moves_for_a_longest_of_1": {"N#1": "0.43 0.61 -0.38", "N#2": "-0.46 -0.88 0.13", "N#3": "-0.16 0.05 -0.13", "N#4": "0.18 0.02 -0.04", "Ga#5": "-0.11 0.32 -0.14", "Ga#6": "0.08 -0.17 0.24", "Ga#9": "-0.11 -0.03 0.08"}, "changes_of_bonds_with_those_moves": {"N#2–N#3": 0.14, "N#2–Ga#5": 0.47, "N#1–Ga#6": 0.53}, "direction_of_N#2's_move": "83° from the c axis", "isotopes_in_r²SCAN": [{"change": "¹⁵N in place of ¹⁴N at N#2 and N#1", "wavenumber_cm⁻¹": 367, "shift_cm⁻¹": -4.8}]}, {"r²SCAN_wavenumber_cm⁻¹": 357, "degeneracy": 1, "lies": "in the gap between the host's phonon bands, from 342 to 538 cm⁻¹", "shares_of_its_kinetic_energy": {"N#2": 0.18, "N#1": 0.13, "Ga#8": 0.1, "N#3": 0.1, "N#4": 0.07, "Ga#9": 0.07, "Ga#6": 0.04}, "moves_for_a_longest_of_1": {"N#1": "0.42 -0.41 -0.63", "N#2": "0.41 0.28 -0.87", "N#3": "0.43 -0.21 -0.56", "N#4": "0.55 -0.30 -0.15", "Ga#5": "-0.07 -0.10 -0.05", "Ga#6": "0.06 -0.03 0.20", "Ga#8": "-0.11 0.28 0.18", "Ga#9": "-0.23 -0.07 0.14"}, "changes_of_bonds_with_those_moves": {"N#1–Ga#6": 0.16}, "isotopes_in_r²SCAN": [{"change": "¹⁵N in place of ¹⁴N at N#2 and N#1", "wavenumber_cm⁻¹": 353, "shift_cm⁻¹": -3.7}]}], "light_atoms_in_r²SCAN": [{"atom": "N#2", "neighbours_Å": {"N#1": 1.355, "N#3": 1.398, "Ga#5": 1.858}, "principal_axes": [{"axis": "-0.88 0.42 0.25", "force_constant_eV/Å²": 55.8, "own_wavenumber_cm⁻¹": 1041, "quartiles_cm⁻¹": [710, 1190, 1190]}, {"axis": "0.33 0.14 0.93", "force_constant_eV/Å²": 42.5, "own_wavenumber_cm⁻¹": 909, "quartiles_cm⁻¹": [360, 780, 1190]}, {"axis": "0.35 0.90 -0.26", "force_constant_eV/Å²": 6.06, "own_wavenumber_cm⁻¹": 343, "quartiles_cm⁻¹": [270, 310, 370]}]}, {"atom": "N#1", "neighbours_Å": {"N#2": 1.355, "N#4": 1.402, "Ga#6": 1.879}, "principal_axes": [{"axis": "0.77 -0.22 0.60", "force_constant_eV/Å²": 56.3, "own_wavenumber_cm⁻¹": 1046, "quartiles_cm⁻¹": [730, 1260, 1260]}, {"axis": "-0.47 0.45 0.76", "force_constant_eV/Å²": 38.2, "own_wavenumber_cm⁻¹": 862, "quartiles_cm⁻¹": [360, 1080, 1080]}, {"axis": "-0.44 -0.87 0.24", "force_constant_eV/Å²": 5.75, "own_wavenumber_cm⁻¹": 334, "quartiles_cm⁻¹": [250, 310, 350]}]}], "bonds_by_method_Å": {"mean from N#2 to N#1 and N#3": {"r²SCAN": 1.376, "HSE06": 1.364, "PBEsol": 1.373, "RPBE": 1.381}, "mean from N#1 to N#2 and N#4": {"r²SCAN": 1.379, "HSE06": 1.367, "PBEsol": 1.376, "RPBE": 1.383}}, "host_crystal": {"primitive_cell_Å": ["3.1839 0.0000 0.0000", "-1.5920 2.7574 0.0000", "0.0000 0.0000 5.1846"], "supercell_matrices": {"72 sites": [[-2, 1, 1], [2, -1, 1], [3, 3, 1]]}}, "run_times": ["r²SCAN relaxation, force constants and local modes, in VASP, in the small cell (74 atoms): 11,174 s on 16 vCPUs (Intel Xeon).", "HSE06 relaxation and displacements, in VASP, in the small cell (74 atoms): 4,845 s on 32 vCPUs (Intel Xeon).", "PBEsol relaxation and displacements, in VASP, in the small cell (74 atoms): 1,508 s on 16 vCPUs (AMD EPYC).", "RPBE relaxation and displacements, in VASP, in the small cell (74 atoms): 1,120 s on 16 vCPUs (AMD EPYC).", "r²SCAN single point at another spin, in VASP, in the small cell (74 atoms): 246 s on 16 vCPUs (Intel Xeon)."]}